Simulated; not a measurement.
{"material": "P-3m1 HfTe₂(0001) on P6₃/m Si₃N₄(0001)", "family": "metals on semiconductors and insulators", "design": {"substrate": "Si3N4", "film": "HfTe2", "fit": 1}, "method": "One abrupt interface between two stoichiometric slabs in vacuum, at 0 K, with the film strained to the substrate. Indices are on the axes of each space group's standard setting. Each crystal was relaxed beforehand in r²SCAN+rVV10 in VASP. The learned potential PET-MAD ranked its faces and endings, and with D3 chose the arrangement, and but for magnetic metals and some other magnets set the film's thinning and inner displacements and each slab's far face, which DFT holds as they are. r²SCAN+rVV10 in our DFT code (PAW, 480 eV, dipole correction) relaxed up to 6 Å on each side of the interface, and the same atoms of each slab alone, for up to three pairs of endings. The values are those of the pair with the highest work of separation less the cost of its two cuts, which is the potential's less what the bare slabs gain in DFT. Band edges are those of the unstrained bulk crystals in HSE06, plus any spin–orbit shift from r²SCAN in VASP, lined up by the atoms' potentials in each slab's middle, and followed to the interface along any field there.", "check_against_measurements": {"summary": "The barriers were compared with published measurements on 249 pairs, whatever face was measured and with a pair's two barriers related by its measured gap, and were 0.45 eV off for electrons and 0.53 for holes (root mean square), with the largest misses on wide gaps. Their differences between two substrates under one metal beat predicting none, though for electrons only narrowly without the gaps of over 5 eV, but those between two metals on one substrate didn't: they were 0.44 eV off against 0.38, though 70% of those measured at 0.2 eV or more had the right sign. The works were compared with those of 62 pairs, mostly from liquid drops on ceramics or glass and then raised by 28% (the median by which the solid metals' calculated surface energies exceed their liquids' measured surface tensions), and were 0.76 J/m² too high on average, most of all on nitrides, SiC and diamond, and their differences were worse than predicting none (1.04 against 0.54 J/m²). The dipole is unchecked. Where two metals' barriers were calculated to differ by 0.65 eV or more, the measured difference was typically a third of that, so a ranking of metals is the calculation's, and may not hold in real contacts. The 25 electron barriers that were calculated at 0.6 eV or less, with 1.5 eV or more for holes, were 0.5 eV too low on average. About a fifth of the library was added after this comparison: most of its magnets, ordered alloys and semimetals, every crystal of over 24 atoms, and those with Pr, Nd or a noble gas. Eleven electron barriers with those metals, seven of them Cr's, were then 0.77 eV off, or 0.43 without Cr on BN, which was 2.2 eV too low. Three more were stopped unfinished.", "properties": {"electron barrier": {"bar": "missed, with an error in a change of substrate of 0.63 eV, against a bar of 0.40 and 1.31 for predicting no change", "least_change_taken_as_resolved": "0.65 eV"}, "hole barrier": {"bar": "missed, with an error in a change of substrate of 0.80 eV, against a bar of 0.40 and 1.71 for predicting no change", "least_change_taken_as_resolved": "0.8 eV"}}, "failed": {"a barrier's change between two metals on one substrate": "an error of 0.44 eV, against a bar of 0.40 and 0.38 for predicting no change", "work of separation": "an error in a change of 1.04 J/m², against a bar of 0.45 and 0.54 for predicting no change"}}, "known_limit": "Against measurements of liquid metals on crystals with a gap, this method's works of separation did worse than predicting no change. They are those of ideal, clean faces, and can be many times the measured ones, above all on diamond, SiC and nitrides.", "warnings": ["Nothing tests how far the two crystals would react in time, or whether this interface could be grown. Other faces, endings or oxygen contents can give very different values."], "caution": "Some of these results are doubtful; see the notes after them.", "substrate": {"formula": "Si3N4", "space_group": "P6_3/m", "lattice_lengths_A": [7.597, 7.597, 2.903], "face": "(0001)", "cells_in_the_ending": 1, "outer_planes_before_relaxing": "Si₃N₄, Si₃N₄ at 1.5 Å, Si₃N₄ at 2.9 Å", "on_the_relaxed_bare_face": "each element's outermost atom lies at a depth of 0.0 Å for N and 0.5 Å for Si", "hse06_gap_eV": 5.79, "r2scan_rvv10_gap_without_spin_orbit_coupling_eV": 4.97, "spin_orbit_coupling_included": false, "bare_ionisation_energy_eV": 6.82, "bare_electron_affinity_eV": 1.03}, "film": {"formula": "HfTe2", "space_group": "P-3m1", "lattice_lengths_A": [3.964, 3.964, 6.768], "face": "(0001)", "cells_in_the_ending": 1, "outer_planes_before_relaxing": "Te, Hf at 1.7 Å", "on_the_relaxed_bare_face": "each element's outermost atom lies at a depth of 0.0 Å for Te and 1.8 Å for Hf", "note": "The lattice lengths are the unstrained crystal's, and the bare levels the strained film's.", "bare_work_function_eV": 4.74}, "fit": "4 cells of HfTe₂(0001) on 1 of Si₃N₄(0001), with [2-1-10] along [11-20], in 50.0 Å² and 115 atoms; the film is strained by −4.2% and −4.2% in the plane and +3.2% along its normal", "values": {"electron_barrier_eV": 4.98, "hole_barrier_eV": 0.81, "work_of_separation_J_per_m2": 0.44, "shortest_distance_across_A": 2.93, "interface_dipole_eV": -1.27}, "standard_errors": {}, "definitions": {"electron_barrier_eV": "The substrate's conduction edge less the Fermi level.", "hole_barrier_eV": "The Fermi level less the substrate's valence edge.", "work_of_separation_J_per_m2": "The energy to part the interface into two relaxed slabs, with the film still strained.", "shortest_distance_across_A": "The shortest distance between an atom of the substrate and one of the film.", "interface_dipole_eV": "How far joining raises the film's levels against the substrate's, from where a common vacuum level puts them."}, "search": ["the learned potential PET-MAD, with D3's dispersion, relaxed 32 placings, and has a work of separation of 0.55 J/m² for this one", "Si₃N₄ ends, before relaxing and in one cell of its face, in Si₃N₄, Si₃N₄ at 1.5 Å, Si₃N₄ at 2.9 Å", "HfTe₂ ends, before relaxing and in one cell of its face, in Te, Hf at 1.7 Å"], "other_endings": [], "bonding": "shortest distance across 2.93 Å (Te–Si, the film's atom first); contacts within 1.17 times their covalent radii and 0.7 Å of both atoms' shortest: none", "structure": {"cell_A": [[7.597, 0.0, 0.0], [-3.799, 6.579, 0.0], [0.0, 0.0, 44.8]], "symbols": "Si Si Si N N N N Si Si Si N N N N Si Si Si N N N N Si Si Si N N N N Si Si Si N N N N Si Si Si N N N N Si Si Si N N N N Si Si Si N N N N Si Si Si N N N N Si Si Si N N N N Si Si Si N N N N Si Si Si N N N N Si Si Si N N N N Te Hf Te Te Hf Te Te Hf Te Te Hf Te Te Hf Te Te Hf Te Te Hf Te Te Hf Te", "substrate_atoms": 91, "positions_from_the_learned_potential_A": [[0.04, 2.71, 7.42], [-1.48, 5.19, 7.42], [1.43, 5.27, 7.42], [-0.0, 4.39, 6.96], [1.41, 1.93, 7.16], [4.76, 4.4, 7.15], [5.22, 0.26, 7.15], [3.98, 3.91, 8.56], [5.19, 1.18, 8.55], [2.23, 1.5, 8.56], [3.8, 2.19, 8.61], [2.34, 4.55, 8.65], [-1.04, 2.27, 8.65], [-1.32, 6.34, 8.65], [-0.19, 2.65, 10.13], [-1.41, 5.41, 10.13], [1.59, 5.1, 10.13], [-0.0, 4.39, 10.07], [1.38, 1.91, 10.08], [4.76, 4.43, 10.08], [5.25, 0.24, 10.08], [4.01, 3.91, 11.54], [5.18, 1.16, 11.54], [2.21, 1.52, 11.54], [3.8, 2.19, 11.54], [2.42, 4.6, 11.55], [-1.02, 2.19, 11.55], [-1.39, 6.37, 11.55], [-0.22, 2.67, 12.99], [-1.38, 5.43, 12.99], [1.59, 5.06, 12.99], [-0.0, 4.39, 12.99], [1.37, 1.97, 12.99], [4.82, 4.41, 12.99], [5.2, 0.2, 12.99], [4.01, 3.91, 14.45], [5.18, 1.15, 14.45], [2.21, 1.52, 14.45], [3.8, 2.19, 14.45], [2.43, 4.61, 14.45], [-1.02, 2.17, 14.45], [-1.41, 6.38, 14.45], [-0.22, 2.67, 15.9], [-1.38, 5.43, 15.9], [1.59, 5.06, 15.9], [-0.0, 4.39, 15.9], [1.37, 1.97, 15.9], [4.82, 4.41, 15.9], [5.2, 0.2, 15.9], [4.01, 3.91, 17.35], [5.18, 1.15, 17.35], [2.21, 1.52, 17.35], [3.8, 2.19, 17.35], [2.43, 4.61, 17.35], [-1.02, 2.17, 17.35], [-1.41, 6.38, 17.35], [-0.22, 2.67, 18.8], [-1.38, 5.43, 18.8], [1.59, 5.06, 18.8], [-0.0, 4.39, 18.8], [1.37, 1.97, 18.8], [4.82, 4.41, 18.8], [5.2, 0.2, 18.8], [4.0, 3.91, 20.25], [5.18, 1.16, 20.25], [2.21, 1.51, 20.25], [3.8, 2.19, 20.23], [2.41, 4.6, 20.24], [-1.02, 2.18, 20.24], [-1.4, 6.37, 20.24], [-0.18, 2.66, 21.69], [-1.41, 5.41, 21.68], [1.59, 5.09, 21.69], [0.0, 4.38, 21.71], [1.39, 1.93, 21.7], [4.78, 4.42, 21.7], [5.24, 0.23, 21.7], [3.98, 3.9, 23.21], [5.19, 1.18, 23.21], [2.23, 1.49, 23.2], [3.8, 2.19, 23.14], [2.37, 4.59, 23.15], [-1.01, 2.23, 23.15], [-1.36, 6.34, 23.15], [0.01, 2.67, 24.46], [-1.49, 5.23, 24.45], [1.49, 5.25, 24.47], [0.0, 4.38, 24.73], [1.45, 1.96, 24.6], [4.77, 4.35, 24.6], [5.18, 0.28, 24.6], [5.72, 1.09, 37.84], [-1.87, 3.28, 36.02], [0.03, 2.19, 34.2], [5.73, 1.11, 30.89], [5.65, 3.3, 29.07], [-0.08, 2.18, 27.26], [1.92, 1.09, 37.84], [1.93, 3.28, 36.02], [3.83, 2.19, 34.2], [1.92, 1.07, 30.89], [1.93, 3.22, 29.06], [3.81, 2.19, 27.21], [3.82, 4.38, 37.84], [-3.77, 6.57, 36.02], [-1.87, 5.48, 34.2], [3.78, 4.39, 30.89], [-3.79, 6.57, 29.06], [-1.85, 5.55, 27.26], [0.03, 4.38, 37.84], [0.03, 6.57, 36.02], [1.93, 5.48, 34.2], [0.01, 4.38, 30.85], [3.85, 0.03, 29.06], [1.96, 5.4, 27.26]], "relaxed_positions_A": [[0.04, 2.71, 7.42], [-1.48, 5.19, 7.42], [1.43, 5.27, 7.42], [-0.0, 4.39, 6.96], [1.41, 1.93, 7.16], [4.76, 4.4, 7.15], [5.22, 0.26, 7.15], [3.98, 3.91, 8.56], [5.19, 1.18, 8.55], [2.23, 1.5, 8.56], [3.8, 2.19, 8.61], [2.34, 4.55, 8.65], [-1.04, 2.27, 8.65], [-1.32, 6.34, 8.65], [-0.19, 2.65, 10.13], [-1.41, 5.41, 10.13], [1.59, 5.1, 10.13], [-0.0, 4.39, 10.07], [1.38, 1.91, 10.08], [4.76, 4.43, 10.08], [5.25, 0.24, 10.08], [4.01, 3.91, 11.54], [5.18, 1.16, 11.54], [2.21, 1.52, 11.54], [3.8, 2.19, 11.54], [2.42, 4.6, 11.55], [-1.02, 2.19, 11.55], [-1.39, 6.37, 11.55], [-0.22, 2.67, 12.99], [-1.38, 5.43, 12.99], [1.59, 5.06, 12.99], [0.0, 4.39, 12.99], [1.37, 1.97, 12.99], [4.82, 4.41, 12.99], [5.2, 0.2, 12.99], [4.01, 3.91, 14.45], [5.18, 1.15, 14.45], [2.21, 1.52, 14.45], [3.8, 2.19, 14.45], [2.43, 4.61, 14.45], [-1.02, 2.17, 14.45], [-1.41, 6.38, 14.45], [-0.22, 2.67, 15.9], [-1.38, 5.43, 15.9], [1.59, 5.06, 15.9], [0.0, 4.39, 15.9], [1.37, 1.97, 15.9], [4.82, 4.41, 15.9], [5.2, 0.2, 15.9], [4.01, 3.91, 17.35], [5.18, 1.15, 17.35], [2.21, 1.52, 17.35], [3.8, 2.19, 17.35], [2.43, 4.61, 17.35], [-1.02, 2.17, 17.35], [-1.41, 6.38, 17.35], [-0.22, 2.67, 18.8], [-1.38, 5.43, 18.8], [1.59, 5.06, 18.8], [0.0, 4.39, 18.8], [1.37, 1.97, 18.8], [4.82, 4.41, 18.8], [5.2, 0.2, 18.8], [4.01, 3.91, 20.26], [5.18, 1.16, 20.26], [2.21, 1.52, 20.26], [3.8, 2.19, 20.24], [2.42, 4.61, 20.25], [-1.02, 2.18, 20.25], [-1.4, 6.37, 20.25], [-0.18, 2.66, 21.68], [-1.4, 5.41, 21.68], [1.59, 5.09, 21.68], [0.0, 4.39, 21.72], [1.38, 1.93, 21.71], [4.78, 4.42, 21.71], [5.24, 0.23, 21.71], [3.97, 3.9, 23.21], [5.19, 1.18, 23.21], [2.23, 1.49, 23.21], [3.8, 2.19, 23.16], [2.37, 4.59, 23.16], [-1.01, 2.23, 23.16], [-1.36, 6.34, 23.16], [0.01, 2.68, 24.45], [-1.49, 5.23, 24.45], [1.48, 5.25, 24.46], [0.0, 4.39, 24.78], [1.44, 1.95, 24.62], [4.77, 4.35, 24.62], [5.19, 0.28, 24.62], [5.74, 1.08, 37.88], [-1.86, 3.26, 36.06], [0.04, 2.17, 34.23], [5.72, 1.1, 30.97], [5.66, 3.29, 29.14], [-0.05, 2.18, 27.34], [1.94, 1.08, 37.88], [1.94, 3.26, 36.06], [3.84, 2.17, 34.23], [1.91, 1.07, 30.97], [1.92, 3.24, 29.14], [3.81, 2.19, 27.28], [3.84, 4.36, 37.88], [-3.76, 6.55, 36.06], [-1.86, 5.46, 34.23], [3.8, 4.38, 30.97], [-3.79, 6.57, 29.15], [-1.87, 5.54, 27.34], [0.04, 4.36, 37.88], [0.04, 6.55, 36.06], [1.94, 5.46, 34.23], [0.02, 4.38, 30.93], [3.84, 0.03, 29.14], [1.94, 5.43, 27.34]], "largest_force_eV_per_A": 0.026}, "notes_on_the_results": {"warnings": ["HfTe₂ has few states at its Fermi level, which its faces, strain or doping can therefore move, and it's calculated without spin–orbit coupling."]}, "run_times": ["structure search with the learned potential PET-MAD and D3 (115 atoms): 574 s on 16 vCPUs (AMD EPYC).", "r²SCAN+rVV10 potentials and edges of a bulk crystal in our DFT code (14 atoms): 7 s on 16 vCPUs (AMD EPYC).", "HSE06 band edges of a bulk crystal in our DFT code (14 atoms): 12 s on 16 vCPUs (AMD EPYC).", "r²SCAN+rVV10 relaxation of a slab in our DFT code, 3 runs (24 to 115 atoms): 41 to 670 s each on 16 vCPUs (AMD EPYC).", "r²SCAN+rVV10 single point of a slab in our DFT code (115 atoms): 323 s on 60 vCPUs (AMD EPYC).", "r²SCAN+rVV10 single point of a slab in our DFT code, 2 runs (24 to 91 atoms): 68 to 156 s each on 16 vCPUs (AMD EPYC)."]}